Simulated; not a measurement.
{"formula": "Na4ScSbO6", "space_group": "C2", "property": "Bader charges", "method": {"name": "r²SCAN, with Bader's analysis of the density", "program": "our DFT code", "known_error": "In our tests on over 100 crystals, our DFT code's and VASP's mean charges of an element differed by 0.01 e in the median, and by about 0.3 e at most, in perchlorates, where our DFT code's match a calculation with all the electrons."}, "notes": ["A Bader charge is not an oxidation state: in a salt it's usually smaller, and in an alloy it also counts how the atoms share the space.", "Our own script averages the atoms' charges, and gives any maximum of the density on a bond between two like atoms of a non-metal or metalloid to those atoms.", "The values leave out spin–orbit coupling.", "The remaining notes are on the crystal's structure and ground state.", "The gap in r²SCAN is typically 20 to 30% too narrow, by our tests."], "structure": {"cell": {"a": 5.516, "b": 9.53, "c": 5.729, "beta": 109.2}, "sites": [["Na", "2a", 0, 0, 0], ["Na", "2a", 0, 0.3165, 0], ["Na", "2a", 0, 0.657, 0], ["Na", "2b", 0, 0.1584, 0.5], ["Sc", "2b", 0, 0.8258, 0.5], ["Sb", "2b", 0, 0.491, 0.5], ["O", "4c", 0.2008, 0.6503, 0.7102], ["O", "4c", 0.2313, 0.4771, 0.2928], ["O", "4c", 0.2444, 0.3474, 0.7105]], "relaxed_in": "r²SCAN", "starting_structure": "a guess, made by putting other elements into another crystal's structure, and relaxing or resizing it with learned potentials"}, "values": {"mean_charges_e": {"Na": 0.86, "Sc": 2.08, "Sb": 2.95, "O": -1.41}, "mean_basin_volumes_Å3": {"Na": 7.9, "Sc": 8.5, "Sb": 9.3, "O": 15.5}}, "ground_state": {"method": "r²SCAN", "program": "our DFT code", "energy_above_hull_meV_per_atom": 0, "magnetic_order": "none"}, "run_times": {"this_property": ["Our DFT code, r²SCAN single point with Bader charges (12 atoms, 256 k-points): 38 s on 4 vCPUs (Intel Xeon)."]}}